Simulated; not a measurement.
{"formula": "Ba2Nb2O7", "space_group": "Cmc2_1", "property": "effective masses", "method": {"name": "r²SCAN without spin–orbit coupling or phonons, as the bare bands' conductivity masses, averaged over each edge's carriers at 300 K", "program": "The DFT code and BoltzTraP2 26.3.1"}, "notes": ["A carrier's mass is the harmonic mean over directions.", "The distance to the next band is the least at one k-point, among the states within 0.1 eV of the edge.", "Values are capped at 50 mₑ. A heavier mass is only rough, and the interpolation's noise can make it far too light.", "Coordinates of k are in the reciprocal axes of the conventional cell.", "The remaining notes are on the crystal's structure and ground state.", "In a wide-gap oxide of Ti, V, Nb, Ta, Mo or W, the gap in r²SCAN is typically 0 to 15% below the measured edge of absorption, by our tests."], "caution": "Some of these results are doubtful; see the notes after them.", "structure": {"cell": {"a": 4.018, "b": 27.274, "c": 6.018}, "sites": [["Ba", "4a", 0, 0.0514, 0], ["Ba", "4a", 0, 0.2008, 0.4281], ["Nb", "4a", 0, 0.3364, 0.4514], ["Nb", "4a", 0, 0.4389, 0.9934], ["O", "4a", 0, 0.0531, 0.5241], ["O", "4a", 0, 0.1528, 0.9835], ["O", "4a", 0, 0.2873, 0.6638], ["O", "4a", 0, 0.2968, 0.2121], ["O", "4a", 0, 0.3906, 0.7827], ["O", "4a", 0, 0.403, 0.2787], ["O", "4a", 0, 0.4942, 0.7898]], "relaxed_in": "r²SCAN", "starting_structure": "a guess, made by putting other elements into another crystal's structure, and relaxing or resizing it with learned potentials"}, "values": {"electron_mass_mₑ": 1.7, "electron_masses_by_direction_mₑ": {"along a": 0.75, "along c": 3.3, "along b": 7.2}, "electron_density_of_states_mass_mₑ": 1.8, "effective_density_of_conduction_states_at_300_K_per_cm3": 6e+19, "conduction_bottom_at": "Γ", "distance_to_the_next_conduction_band_eV": 0.06, "hole_mass_mₑ": 3.4, "hole_masses_by_direction_mₑ": {"along a": 1.2, "along c": "over 50", "along b": "over 50"}, "hole_density_of_states_mass_mₑ": 10, "effective_density_of_valence_states_at_300_K_per_cm3": 8.2e+20, "valence_top_at": "zone-boundary point k = (0.5, 0.5, 0)", "distance_to_the_next_valence_band_eV": 0.0}, "ground_state": {"method": "r²SCAN", "program": "dft", "energy_above_hull_meV_per_atom": 10, "magnetic_order": "none"}, "notes_on_the_results": {"notes": ["Holes, whose edge lies at the zone-boundary point k = (0.5, 0.5, 0): 1.16 mₑ along a, 110 along c and 290 along b, with a harmonic mean of 3.42. Their density-of-states mass, with all bands and valleys, is 10.2 mₑ. Two bands meet at the edge."], "on_the_method": {"known_error": "We have no test on bands as narrow as its holes', whose masses depend strongly on the functional, and whose real carriers often hop as small polarons, while in our tests the electrons' masses of 12 semiconductors were 8% off HSE06's."}}, "run_times": {"this_property": ["r²SCAN single point with band energies, 5 runs (22 atoms, 40 k-points): from 15 s (bands at 43 k-points) to 1.9 min (bands at 320 k-points) on 16 vCPUs, summing to 5.0 min.", "r²SCAN single point with band energies (22 atoms, 40 k-points, bands at 1 k-point): 35 s on 4 vCPUs (Intel Xeon).", "BoltzTraP2, band interpolation and Boltzmann transport (22 atoms, 7 bands, 405 irreducible k-points): 5 s on 4 vCPUs (AMD EPYC).", "Together these used 82 vCPU-minutes."]}}